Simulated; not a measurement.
{"formula": "AuSb2F12", "space_group": "P-1", "property": "refractive index and optical absorption", "method": {"name": "r²SCAN+rVV10 by independent particles, moved to HSE06's gap, without excitons, local fields, phonons or spin–orbit coupling", "program": "dft", "known_error": "We have no test on magnets, and in our tests on 54 other crystals with direct gaps over 1.2 eV, it missed the refractive index measured below the gap by 3% on average."}, "notes": ["Spin–orbit coupling, which is left out, narrows the band gap by an estimated 0.16 eV, and may move the onsets by as much.", "The onsets share the error of HSE06's gap. We have no test on such magnets, and in our tests on 44 magnetic insulators of 3d metals HSE06 missed the measured gap by 0.7 eV on average.", "The remaining notes are on the crystal's structure and ground state.", "Without a U, the gap in r²SCAN+rVV10 of a compound with moments on an open d shell can be several times too narrow.", "With spin–orbit coupling a gap in r²SCAN+rVV10 is usually too narrow, so it needn't be nearer the real one than the gap without.", "r²SCAN+rVV10 can choose the wrong magnetic order, or give one to a crystal that really has none."], "caution": "Some of these results are doubtful; see the notes after them.", "values": {"refractive_index_at_long_wavelengths": 1.55, "electronic_permittivity": 2.39, "refractive_index_at_589_nm": 1.56, "refractive_index_at_589_nm_by_polarisation": {"at 33° from c": 1.52, "at 41° from b": 1.58, "at 50° from b": 1.59}, "birefringence_at_long_wavelengths": 0.056, "birefringence_at_589_nm": 0.065, "abbe_number": 39, "onset_of_direct_absorption_at_1_per_μm_eV": 3.23, "onset_above_band_gap_eV": 0.02, "onset_of_direct_absorption_at_10_per_μm_eV": 6.32, "direct_absorption_at_589_nm_per_μm": 0, "efficiency_of_an_ideal_solar_cell_0.5_μm_thick_by_direct_absorption_percent": 0.9}, "structure": {"cell": {"a": 5.035, "b": 5.234, "c": 8.485, "alpha": 78.66, "beta": 90.27, "gamma": 72.53}, "sites": [["Au", "1a", 0, 0, 0], ["Sb", "2i", 0.2452, 0.5387, 0.7251], ["F", "2i", 0.1247, 0.2431, 0.2741], ["F", "2i", 0.1559, 0.2852, 0.6258], ["F", "2i", 0.1864, 0.3148, 0.9331], ["F", "2i", 0.3222, 0.7634, 0.8718], ["F", "2i", 0.3296, 0.7577, 0.5455], ["F", "2i", 0.379, 0.6736, 0.225]], "relaxed_in": "r²SCAN+rVV10", "starting_structure": "a guess, made by putting other elements into another crystal's structure, and relaxing or resizing it with learned potentials"}, "ground_state": {"method": "r²SCAN+rVV10", "program": "dft", "energy_above_hull_meV_per_atom": 0, "magnetic_order": "antiferromagnetic"}, "notes_on_the_results": {"notes": ["Every transition is moved up by 1.60 eV, which makes the least direct gap 3.23 eV, as in HSE06. That is also its band gap, to within 0.02 eV.", "The transition across r²SCAN+rVV10's least direct gap is weak: its Kane energy 2|p|²/m is 0.01 eV, as a mean over polarisations. No transition at that point up to 3.0 eV higher has a mean Kane energy of 1 eV.", "Some polarisation reaches 1 per μm at 3.23 eV, but from 3.55 to 4.38 eV none does, and only at 5.19 eV do they all. The first polarisation lies along b and the last at 44° from c, 82° apart. In between, the strongest absorption falls back to 0.00 per μm, at 3.98 eV.", "Up to 10 eV, the mean ε₂, smoothed, has peaks of 1.0 at 6.5 eV, 1.3 at 7.0 eV and 1.5 at 8.6 eV.", "In a magnet one shift for all transitions is crude, and those within an ion's own shell, which colour many such crystals, are missing. Local fields would lower the index and the absorption most for light polarised perpendicular to its chains. If p, d or f levels of Au and Sb form a band edge, spin–orbit coupling mixes them, which can brighten a weak or forbidden transition, though not one that parity forbids, and can shrink the spread between polarisations.", "A weaker band lies below the main absorption, and the onset at 1 per μm may be either's.", "The remaining notes are on the crystal's structure and ground state.", "The ground state's band edges weren't searched for again with spin–orbit coupling, so its gap with that may be too wide."]}, "run_times": {"this_property": ["HSE06 single point with band energies (30 atoms, 24 k-points, bands at 5 k-points, spin-polarised): 92 s on 16 vCPUs (AMD EPYC).", "r²SCAN+rVV10 single point with independent-particle optics, 2 runs (30 atoms, 96 k-points, spin-polarised): 2.2 min (1 k-point for the optics, 43 empty bands) and 24 min (90 empty bands) on 16 vCPUs (AMD EPYC).", "Together these used 7.5 vCPU-hours."]}}